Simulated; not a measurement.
{"series": "Paramagnetic pairs with an interstitial H in β-Si₃N₄, at the charge +1", "what_changes": "its partner (a small v is a vacancy)", "about": "These values are gathered from the members' own records, and the series may have further members that aren't given here. A pair of members is compared in the methods that have both. The methods disagree on it if two put it in opposite orders, each by more than any stated margin, and it's otherwise too close to tell if one is within that margin. Signs are counted likewise. A percentage is null where the mean size is within the margin. Agreement between methods doesn't show that they're right.", "quantities": [{"quantity": "the principal hyperfine coupling of ¹⁴N, for the shell and along the axis where it's largest in HSE06, in MHz", "methods_and_checks": ["These are calculated by DFT in VASP, in HSE06, a dielectric-dependent PBE0, r²SCAN and PBEsol, all at HSE06's static structure, with no spin–orbit coupling. Even in the hybrids, a small isotropic part can be off by tens of per cent or more for that reason, as each record's tests on radicals show. Each cell has one k-point. For the same spin density a coupling goes as 1/S. Against measured couplings, HSE06's median error in size was 7% for nuclei other than transition-metal guests' own, which passed our check, and 39% for those, which missed it: d³ and d⁵ ions were too small, and the d⁷ and d⁸ ions of Co, Ni and Cu too large."], "members": [{"member": "P_Si, S = 1/2", "note": "never the lowest charge", "HSE06": 11.3, "DD-PBE0": 11.3, "r²SCAN": 13.5, "PBEsol": 10.7}, {"member": "Si_N, S = 1/2", "note": "on site 2 of N's 2 kinds (3 Si at a mean 1.74 Å in the crystal); never the lowest charge", "HSE06": 39.6, "DD-PBE0": 39.7, "r²SCAN": 43.1, "PBEsol": 34.8}, {"member": "v_N, S = 1/2", "note": "on site 1 of N's 2 kinds (3 Si at a mean 1.73 Å in the crystal); never the lowest charge", "HSE06": 33.5, "DD-PBE0": 33.5, "r²SCAN": 35.8, "PBEsol": 30.8}], "agreement": {"margin": 1.0, "all methods": {"on_each_member's_sign": {"agree": 3, "disagree": 0}, "on_each_pair's_order": {"agree": 3, "disagree": 0}}, "DD-PBE0 against HSE06": {"on_each_member's_sign": {"agree": 3, "disagree": 0}, "on_each_pair's_order": {"agree": 3, "disagree": 0}, "mean_difference": 0.0333, "mean_absolute_difference_as_percent_of_the_mean_size": 0.1, "mean_absolute_difference_in_changes_between_members_as_percent_of_their_mean_size": 0.4}, "r²SCAN against HSE06": {"on_each_member's_sign": {"agree": 3, "disagree": 0}, "on_each_pair's_order": {"agree": 3, "disagree": 0}, "mean_difference": 2.67, "mean_absolute_difference_as_percent_of_the_mean_size": 9.5, "mean_absolute_difference_in_changes_between_members_as_percent_of_their_mean_size": 4.6}, "PBEsol against HSE06": {"on_each_member's_sign": {"agree": 3, "disagree": 0}, "on_each_pair's_order": {"agree": 3, "disagree": 0}, "mean_difference": -2.7, "mean_absolute_difference_as_percent_of_the_mean_size": 9.6, "mean_absolute_difference_in_changes_between_members_as_percent_of_their_mean_size": 14.8}}}, {"quantity": "the principal hyperfine coupling of ²⁹Si, for the shell and along the axis where it's largest in HSE06, in MHz", "methods_and_checks": ["These are calculated by DFT in VASP, in HSE06, a dielectric-dependent PBE0, r²SCAN and PBEsol, all at HSE06's static structure, with no spin–orbit coupling. Even in the hybrids, a small isotropic part can be off by tens of per cent or more for that reason, as each record's tests on radicals show. Each cell has one k-point. For the same spin density a coupling goes as 1/S. Against measured couplings, HSE06's median error in size was 7% for nuclei other than transition-metal guests' own, which passed our check, and 39% for those, which missed it: d³ and d⁵ ions were too small, and the d⁷ and d⁸ ions of Co, Ni and Cu too large."], "members": [{"member": "P_Si, S = 1/2", "note": "never the lowest charge", "HSE06": -3.73, "DD-PBE0": -3.76, "r²SCAN": -4.29, "PBEsol": -3.76}, {"member": "Si_N, S = 1/2", "note": "on site 2 of N's 2 kinds (3 Si at a mean 1.74 Å in the crystal); never the lowest charge", "HSE06": -389.0, "DD-PBE0": -391.0, "r²SCAN": -399.0, "PBEsol": -350.0}, {"member": "v_N, S = 1/2", "note": "on site 1 of N's 2 kinds (3 Si at a mean 1.73 Å in the crystal); never the lowest charge", "HSE06": -380.0, "DD-PBE0": -379.0, "r²SCAN": -412.0, "PBEsol": -374.0}], "agreement": {"margin": 1.0, "all methods": {"on_each_member's_sign": {"agree": 3, "disagree": 0}, "on_each_pair's_order": {"agree": 2, "disagree": 1}}, "DD-PBE0 against HSE06": {"on_each_member's_sign": {"agree": 3, "disagree": 0}, "on_each_pair's_order": {"agree": 3, "disagree": 0}, "mean_difference": -0.343, "mean_absolute_difference_as_percent_of_the_mean_size": 0.4, "mean_absolute_difference_in_changes_between_members_as_percent_of_their_mean_size": 0.8}, "r²SCAN against HSE06": {"on_each_member's_sign": {"agree": 3, "disagree": 0}, "on_each_pair's_order": {"agree": 2, "disagree": 1}, "mean_difference": -14.2, "mean_absolute_difference_as_percent_of_the_mean_size": 5.5, "mean_absolute_difference_in_changes_between_members_as_percent_of_their_mean_size": 8.2}, "PBEsol against HSE06": {"on_each_member's_sign": {"agree": 3, "disagree": 0}, "on_each_pair's_order": {"agree": 2, "disagree": 1}, "mean_difference": 15.0, "mean_absolute_difference_as_percent_of_the_mean_size": 5.8, "mean_absolute_difference_in_changes_between_members_as_percent_of_their_mean_size": 10.1}}}]}